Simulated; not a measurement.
{"material": "amorphous Si₇₇Ta₂₃ oxide", "family": "silicate, aluminate and oxynitride glasses", "design": {"Al": 0, "Mg": 0, "Sr": 0, "La": 0, "Y": 0, "Sc": 0, "Ta": 23, "Ti": 0, "nitrogen": 0}, "nominal_atomic_percent": {"Si": 24.72, "Ta": 7.38, "O": 67.9}, "method": "One small cell of this glass, which a learned potential quenched from the melt. r²SCAN in the DFT code relaxed the atoms without spin, in a cell whose volume the potential had set, and HSE06 was run on the result. A gap lies between a cell's highest filled and lowest empty levels at Γ, so tail and defect states count. The formation energy is from the elements' crystals and O₂ and N₂ molecules, with no correction. The quench is many orders of magnitude faster than any real melt's, and the glass has no hydrogen or pores, so a deposited film may be denser or lighter. This composition may crystallise or unmix when it is really melted.", "check_against_measurements": "None of these values has been checked against measurements.", "atoms_in_the_cell": {"O": 55, "Si": 20, "Ta": 6}, "shows_crystalline_order": false, "formation_energy_ev_per_atom": -2.926, "r2scan_gap_ev": 4.367, "hse06_gap_ev": 5.543, "relaxation": {"converged": true, "steps": 7, "energy_change_ev": -0.161, "largest_force_left_ev_per_angstrom": 0.03}, "structure_from_the_learned_potential": {"cubic_cell_side_angstrom": 10.803, "positions_angstrom": {"O": [[5.592, 2.786, 5.491], [7.532, 4.38, 8.317], [3.281, 2.382, 6.844], [8.693, 7.55, 8.189], [8.705, 5.991, 0.21], [4.329, 4.827, 6.425], [10.371, 2.491, 1.79], [8.277, 9.571, 2.643], [10.029, 5.164, 8.378], [6.562, 6.232, 6.638], [10.634, 8.723, 3.69], [6.301, 10.449, 1.091], [6.862, 8.07, 4.343], [4.414, 3.846, 2.296], [8.851, 5.14, 5.755], [4.557, 1.595, 0.803], [0.177, 5.043, 1.544], [8.554, 9.738, 0.018], [1.89, 1.607, 0.899], [3.039, 9.575, 7.764], [5.424, 3.004, 8.102], [1.009, 6.72, 10.096], [9.131, 2.419, 8.484], [10.443, 0.744, 10.483], [10.479, 3.369, 6.596], [8.532, 9.967, 5.794], [2.688, 0.934, 9.122], [7.091, 1.001, 7.186], [10.546, 3.652, 10.102], [2.289, 9.433, 2.772], [7.031, 7.875, 1.04], [10.365, 3.974, 3.963], [0.585, 8.379, 1.187], [9.261, 7.596, 5.709], [8.337, 2.703, 5.185], [2.568, 10.009, 5.237], [1.318, 0.679, 6.963], [6.722, 3.106, 3.168], [8.668, 6.736, 2.759], [6.714, 1.496, 10.048], [5.915, 9.656, 6.154], [3.426, 0.961, 3.378], [5.666, 5.327, 4.197], [1.861, 3.41, 2.791], [10.787, 9.056, 9.551], [2.491, 9.139, 10.245], [4.774, 10.421, 9.78], [4.589, 7.371, 5.468], [1.203, 2.943, 8.389], [0.173, 0.016, 2.144], [6.61, 5.334, 1.741], [9.135, 10.377, 8.336], [0.603, 9.005, 6.791], [4.676, 9.455, 3.82], [6.844, 0.741, 4.546]], "Si": [[0.702, 9.338, 2.492], [3.255, 10.216, 9.254], [2.132, 1.785, 7.837], [5.568, 0.602, 0.021], [9.577, 3.747, 5.343], [7.096, 10.754, 5.948], [3.255, 10.183, 3.806], [1.103, 8.311, 10.465], [1.892, 9.997, 6.677], [5.485, 8.634, 4.948], [5.287, 5.912, 5.672], [6.88, 2.358, 4.585], [10.435, 3.458, 8.299], [0.29, 3.746, 2.542], [0.311, 1.236, 1.084], [9.706, 10.258, 9.851], [7.726, 6.464, 1.443], [5.823, 4.438, 2.848], [4.635, 3.246, 6.726], [7.524, 9.427, 1.216]], "Ta": [[3.27, 2.286, 2.059], [8.745, 8.208, 3.94], [8.274, 5.827, 7.397], [9.548, 8.912, 7.123], [10.448, 5.406, 10.542], [7.239, 2.38, 8.475]]}}, "structure_relaxed_by_dft": {"cubic_cell_side_angstrom": 10.803, "positions_angstrom": {"O": [[5.538, 2.807, 5.467], [7.515, 4.417, 8.349], [3.257, 2.448, 6.852], [8.747, 7.552, 8.191], [8.696, 5.948, 0.207], [4.33, 4.876, 6.413], [10.365, 2.475, 1.787], [8.285, 9.522, 2.625], [10.036, 5.136, 8.388], [6.63, 6.189, 6.532], [10.615, 8.659, 3.623], [6.318, 10.413, 1.063], [6.868, 8.109, 4.332], [4.401, 3.818, 2.288], [8.998, 5.176, 5.817], [4.542, 1.51, 0.816], [0.149, 5.038, 1.596], [8.603, 9.691, 0.031], [1.883, 1.561, 0.921], [3.033, 9.581, 7.75], [5.445, 3.032, 8.068], [1.032, 6.718, 10.074], [9.119, 2.471, 8.565], [10.467, 0.721, 10.481], [10.486, 3.267, 6.619], [8.535, 10.025, 5.859], [2.749, 0.953, 9.103], [7.067, 1.053, 7.196], [10.595, 3.676, 10.152], [2.281, 9.429, 2.747], [7.031, 7.843, 1.014], [10.346, 3.907, 3.984], [0.586, 8.384, 1.137], [9.229, 7.666, 5.699], [8.265, 2.8, 5.273], [2.541, 10.024, 5.233], [1.322, 0.693, 6.993], [6.734, 3.137, 3.175], [8.621, 6.661, 2.757], [6.694, 1.504, 10.056], [5.915, 9.702, 6.152], [3.407, 0.955, 3.392], [5.626, 5.354, 4.15], [1.841, 3.363, 2.793], [0.003, 9.056, 9.495], [2.49, 9.168, 10.234], [4.797, 10.385, 9.749], [4.615, 7.4, 5.483], [1.215, 2.955, 8.439], [0.148, 10.801, 2.141], [6.563, 5.31, 1.693], [9.111, 10.399, 8.353], [0.594, 9.02, 6.762], [4.67, 9.468, 3.828], [6.866, 0.784, 4.567]], "Si": [[0.693, 9.319, 2.454], [3.268, 10.221, 9.234], [2.139, 1.812, 7.849], [5.564, 0.567, 0.005], [9.59, 3.73, 5.394], [7.102, 10.798, 5.968], [3.232, 10.173, 3.801], [1.122, 8.308, 10.42], [1.882, 10.012, 6.681], [5.496, 8.661, 4.961], [5.298, 5.929, 5.64], [6.852, 2.402, 4.604], [10.452, 3.464, 8.324], [0.278, 3.713, 2.566], [0.299, 1.218, 1.089], [9.719, 10.244, 9.84], [7.694, 6.421, 1.41], [5.797, 4.43, 2.828], [4.618, 3.3, 6.716], [7.542, 9.385, 1.201]], "Ta": [[3.262, 2.257, 2.058], [8.747, 8.146, 3.899], [8.292, 5.818, 7.413], [9.552, 8.933, 7.138], [10.476, 5.418, 10.594], [7.228, 2.414, 8.493]]}}, "run_times": ["a learned potential's quench at 7 K/ps in LAMMPS, 4 melts to a run, 4 runs (402 atoms): 2,620 to 3,825 s each on 4 vCPUs (AMD EPYC, Intel Xeon).", "a learned potential's quench of 6 small cells in LAMMPS (81 atoms): 211 s on 4 vCPUs (AMD EPYC).", "r²SCAN relaxation, 6 runs (81 atoms): 30 to 141 s each on 16 vCPUs (AMD EPYC).", "r²SCAN single point, 6 runs (81 atoms): 6 to 11 s each on 16 vCPUs (AMD EPYC, Intel Xeon).", "HSE06 single point, 6 runs (81 atoms): 13 to 33 s each on 16 vCPUs (AMD EPYC, Intel Xeon)."]}